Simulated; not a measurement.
{"formula": "Y12Ni6Si", "space_group": "Im-3", "property": "Bader charges", "method": {"name": "r²SCAN, with Bader's analysis of the density", "program": "our DFT code", "known_error": "In our tests on over 100 crystals, our DFT code's and VASP's mean charges of an element differed by 0.01 e in the median, and by about 0.3 e at most, in perchlorates, where our DFT code's match a calculation with all the electrons."}, "notes": ["A Bader charge is not an oxidation state: in a salt it's usually smaller, and in an alloy it also counts how the atoms share the space.", "Our own script averages the atoms' charges, and gives any maximum of the density on a bond between two like atoms of a non-metal or metalloid to those atoms.", "Electrons between the atoms, as in an electride, count as an atom's unless the density has a maximum there."], "caution": "Some of these results are doubtful; see the notes after them.", "structure": {"cell": {"a": 9.655}, "sites": [["Y", "24g", 0, 0.1879, 0.3017], ["Ni", "12e", 0.122, 0, 0.5], ["Si", "2a", 0, 0, 0]], "relaxed_in": "r²SCAN", "starting_structure": "a guess, made by putting other elements into another crystal's structure, and relaxing or resizing it with learned potentials"}, "values": {"mean_charges_e": {"Y": null, "Ni": -1.86, "Si": -2.42}, "mean_basin_volumes_Å3": {"Y": 19.9, "Ni": 25.7, "Si": 43.0}, "electrons_outside_the_atoms_per_formula_unit": null}, "ground_state": {"method": "r²SCAN", "program": "our DFT code", "energy_above_hull_meV_per_atom": 29, "magnetic_order": "ferromagnetic", "kind_of_order_is_decided_in_this_method": false}, "notes_on_the_results": {"notes": ["The density has maxima away from the nuclei, whose 1.36 electrons per formula unit belong to no atom.", "Some are so faint that a small change of the density could remove them. Y has +1.25 e with them and about +1.13 without, so its charge is not settled.", "The basins leave out 3% of the cell, where the density is under 0.001 electrons per bohr³ or belongs to no atom.", "The remaining notes are on the crystal's structure and ground state.", "The magnetic order is undecided, since the lowest states are too close to rank with confidence. DFT often gives a metal weak moments that the real one lacks, so this one's may not be real."]}, "run_times": {"this_property": ["Our DFT code, r²SCAN single point with Bader charges (19 atoms, 6×6×6 k-mesh, spin-polarised): 76 s on 16 vCPUs (Intel Xeon)."]}}